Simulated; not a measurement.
{"series": "Ordered monolayers: R–SH → RS* + ½ H₂; bare Ru(0001); 3.17 molecules per nm²", "what_changes": "the tail", "about": "These values are gathered from the members' own records, and the series may have further members that aren't given here. A pair of members is compared in the methods that have both. The methods disagree on it if two put it in opposite orders, each by more than any stated margin, and it's otherwise too close to tell if one is within that margin. Signs are counted likewise. A percentage is null where the mean size is within the margin. Agreement between methods doesn't show that they're right.", "quantities": [{"quantity": "the energy of the equation, per molecule, in eV", "methods_and_checks": ["Plane-wave PAW DFT in VASP 6.6.1, at 0 K with no vibrations. rev-vdW-DF2 relaxed the structures, and r²SCAN+rVV10, optB88-vdW and BEEF-vdW are single points on those. These calculations missed our marks against measured monolayers, as their changes of work function are off by 69 to 87%, mostly too negative, and their energies are unchecked. A second, harder search of 55 random layers found a packing over 0.1 eV lower for 3 of them, by up to 0.3 eV (16%). It moved their changes of work function, which depend strongly on the packing, by about 0.14 eV (12%) on average, and by up to 1.6 eV."], "members": [{"member": "R = 1H,1H,2H,2H-perfluorohexyl", "rev-vdW-DF2": -2.61, "r²SCAN+rVV10": -2.9, "optB88-vdW": -2.77, "BEEF-vdW": -2.24}, {"member": "R = pentafluorophenyl", "note": "A ring has leant over, and binds the metal through its own carbons, so its values are unlike an upright layer's, which in BEEF-vdW is often the lower.", "rev-vdW-DF2": -2.62, "r²SCAN+rVV10": -2.92, "optB88-vdW": -2.61, "BEEF-vdW": -1.87}, {"member": "R = phenyl", "note": "A ring has leant over, and binds the metal through its own carbons, so its values are unlike an upright layer's, which in BEEF-vdW is often the lower.", "rev-vdW-DF2": -3.09, "r²SCAN+rVV10": -3.32, "optB88-vdW": -2.91, "BEEF-vdW": -2.21}, {"member": "R = benzyl", "note": "A ring has leant over, and binds the metal through its own carbons, so its values are unlike an upright layer's, which in BEEF-vdW is often the lower.", "rev-vdW-DF2": -3.19, "r²SCAN+rVV10": -3.44, "optB88-vdW": -3.04, "BEEF-vdW": -2.21}, {"member": "R = 1H,1H,2H,2H-perfluorodecyl", "rev-vdW-DF2": -2.8, "r²SCAN+rVV10": -3.17, "optB88-vdW": -3.17, "BEEF-vdW": -2.51}, {"member": "R = 12,12,12-trifluorododecyl", "rev-vdW-DF2": -3.2, "r²SCAN+rVV10": -3.41, "optB88-vdW": -3.52, "BEEF-vdW": -2.49}, {"member": "R = biphenyl-4-yl", "rev-vdW-DF2": -2.81, "r²SCAN+rVV10": -3.03, "optB88-vdW": -2.96, "BEEF-vdW": -2.15}], "agreement": {"margin": 0.1, "all methods": {"on_each_member's_sign": {"agree": 7, "disagree": 0}, "on_each_pair's_order": {"agree": 8, "disagree": 2, "too_close_to_tell": 11}}, "r²SCAN+rVV10 against rev-vdW-DF2": {"on_each_member's_sign": {"agree": 7, "disagree": 0}, "on_each_pair's_order": {"agree": 16, "disagree": 0, "too_close_to_tell": 5}, "mean_difference": -0.267, "mean_absolute_difference_as_percent_of_the_mean_size": 9.2, "mean_absolute_difference_in_changes_between_members_as_percent_of_their_mean_size": 21.9}, "optB88-vdW against rev-vdW-DF2": {"on_each_member's_sign": {"agree": 7, "disagree": 0}, "on_each_pair's_order": {"agree": 13, "disagree": 2, "too_close_to_tell": 6}, "mean_difference": -0.0943, "mean_absolute_difference_as_percent_of_the_mean_size": 6.6, "mean_absolute_difference_in_changes_between_members_as_percent_of_their_mean_size": 86.2}, "BEEF-vdW against rev-vdW-DF2": {"on_each_member's_sign": {"agree": 7, "disagree": 0}, "on_each_pair's_order": {"agree": 9, "disagree": 2, "too_close_to_tell": 10}, "mean_difference": 0.663, "mean_absolute_difference_as_percent_of_the_mean_size": 22.8, "mean_absolute_difference_in_changes_between_members_as_percent_of_their_mean_size": 99.4}}}, {"quantity": "the change of work function, in eV", "methods_and_checks": ["Plane-wave PAW DFT in VASP 6.6.1, at 0 K with no vibrations. rev-vdW-DF2 relaxed the structures, and r²SCAN+rVV10, optB88-vdW and BEEF-vdW are single points on those. These calculations missed our marks against measured monolayers, as their changes of work function are off by 69 to 87%, mostly too negative, and their energies are unchecked. A second, harder search of 55 random layers found a packing over 0.1 eV lower for 3 of them, by up to 0.3 eV (16%). It moved their changes of work function, which depend strongly on the packing, by about 0.14 eV (12%) on average, and by up to 1.6 eV."], "members": [{"member": "R = 1H,1H,2H,2H-perfluorohexyl", "rev-vdW-DF2": -0.16, "r²SCAN+rVV10": -0.14, "optB88-vdW": -0.11, "BEEF-vdW": 0.03}, {"member": "R = pentafluorophenyl", "note": "A ring has leant over, and binds the metal through its own carbons, so its values are unlike an upright layer's, which in BEEF-vdW is often the lower.", "rev-vdW-DF2": 0.14, "r²SCAN+rVV10": 0.16, "optB88-vdW": 0.22, "BEEF-vdW": 0.4}, {"member": "R = phenyl", "note": "A ring has leant over, and binds the metal through its own carbons, so its values are unlike an upright layer's, which in BEEF-vdW is often the lower.", "rev-vdW-DF2": -1.77, "r²SCAN+rVV10": -1.74, "optB88-vdW": -1.71, "BEEF-vdW": -1.56}, {"member": "R = benzyl", "note": "A ring has leant over, and binds the metal through its own carbons, so its values are unlike an upright layer's, which in BEEF-vdW is often the lower.", "rev-vdW-DF2": -1.86, "r²SCAN+rVV10": -1.86, "optB88-vdW": -1.82, "BEEF-vdW": -1.66}, {"member": "R = 1H,1H,2H,2H-perfluorodecyl", "rev-vdW-DF2": -0.4, "r²SCAN+rVV10": -0.39, "optB88-vdW": -0.34, "BEEF-vdW": -0.2}, {"member": "R = 12,12,12-trifluorododecyl", "rev-vdW-DF2": -0.28, "r²SCAN+rVV10": -0.27, "optB88-vdW": -0.24, "BEEF-vdW": -0.11}, {"member": "R = biphenyl-4-yl", "rev-vdW-DF2": -1.48, "r²SCAN+rVV10": -1.48, "optB88-vdW": -1.44, "BEEF-vdW": -1.29}], "agreement": {"margin": 0.3, "all methods": {"on_each_member's_sign": {"agree": 3, "disagree": 0, "too_close_to_tell": 4}, "on_each_pair's_order": {"agree": 15, "disagree": 0, "too_close_to_tell": 6}}, "r²SCAN+rVV10 against rev-vdW-DF2": {"on_each_member's_sign": {"agree": 4, "disagree": 0, "too_close_to_tell": 3}, "on_each_pair's_order": {"agree": 15, "disagree": 0, "too_close_to_tell": 6}, "mean_difference": 0.0129, "mean_absolute_difference_as_percent_of_the_mean_size": 1.5, "mean_absolute_difference_in_changes_between_members_as_percent_of_their_mean_size": 1.3}, "optB88-vdW against rev-vdW-DF2": {"on_each_member's_sign": {"agree": 4, "disagree": 0, "too_close_to_tell": 3}, "on_each_pair's_order": {"agree": 15, "disagree": 0, "too_close_to_tell": 6}, "mean_difference": 0.0529, "mean_absolute_difference_as_percent_of_the_mean_size": 6.1, "mean_absolute_difference_in_changes_between_members_as_percent_of_their_mean_size": 1.7}, "BEEF-vdW against rev-vdW-DF2": {"on_each_member's_sign": {"agree": 3, "disagree": 0, "too_close_to_tell": 4}, "on_each_pair's_order": {"agree": 15, "disagree": 0, "too_close_to_tell": 6}, "mean_difference": 0.203, "mean_absolute_difference_as_percent_of_the_mean_size": 23.3, "mean_absolute_difference_in_changes_between_members_as_percent_of_their_mean_size": 3.1}}}]}